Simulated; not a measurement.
{"formula": "NaMg2IO6", "space_group": "Pnnm", "property": "orbital make-up of the electronic states", "method": {"name": "r²SCAN, with Löwdin's projections of the states", "program": "our DFT code", "known_error": "In our tests on 61 crystals, our DFT code and VASP agreed within 0.05 eV on a centre and 1 point on a share nine times in ten, but another choice of orbitals often changes a share by 10 to 60% of itself, and typically moves a centre by 0.1 eV, or by 0.3 for an early metal's d and 0.7 for a metal's p."}, "notes": ["Our DFT code projects the states on free atoms' orbitals, made orthogonal by Löwdin's method, and our own script averages over energy, so counts and shares are approximate.", "A shell's centre is the mean energy of the middle 80% of its filled states, over all its element's atoms, and its marks are the means around their 10% and 90% points. Its count includes its share of the bonds, so a formally empty shell has one too.", "What a shell has below the lowest energy that is counted, as in the 2s bands of N, O and F, is left out, so its count can be short.", "Energies are from the valence-band top, and states are counted down to −12 eV. A shell may have gaps between its marks, so its centre is a mean and needn't be a level. Weight in a distant band can pull a mark far out, and the centre too.", "The shares of the highest filled and the lowest empty state are means over any states that are degenerate with them. Those within 0.3 eV can differ, since a flatter band nearby can outweigh that state.", "These states are calculated without spin–orbit coupling, which would split I 5p.", "The remaining notes are on the crystal's structure and ground state.", "The gap in r²SCAN is typically 20 to 30% too narrow, by our tests."], "caution": "Some of these results are doubtful; see the notes after them.", "values": {"filled_shells": {"I 5p": {"electrons_per_atom": 1.4, "centre_eV": -6.11, "lower_mark_eV": -6.3, "upper_mark_eV": -5.3}, "O 2p": {"electrons_per_atom": 5.2, "centre_eV": -2.38, "lower_mark_eV": -5.7, "upper_mark_eV": -0.6}}, "shares_within_0.3_eV_of_the_valence_band_top_percent": {"O 2p": 99, "the rest": 1}, "shares_within_0.3_eV_of_the_conduction_band_bottom_percent": {"O 2p": 40, "the rest": 60}, "shares_of_the_highest_filled_state_percent": {"O 2p": 99, "the rest": 1}, "shares_of_the_lowest_empty_state_percent": {"O 2p": 35, "the rest": 65}}, "structure": {"cell": {"a": 5.214, "b": 5.381, "c": 8.169}, "sites": [["Na", "2a", 0, 0, 0], ["Mg", "4f", 0, 0.5, 0.2059], ["I", "2b", 0, 0, 0.5], ["O", "4g", 0.1913, 0.3342, 0], ["O", "8h", 0.1479, 0.2068, 0.3373]], "relaxed_in": "r²SCAN", "starting_structure": "a guess, made by putting other elements into another crystal's structure, and relaxing or resizing it with learned potentials"}, "ground_state": {"method": "r²SCAN", "program": "our DFT code", "energy_above_hull_meV_per_atom": 0, "magnetic_order": "none"}, "notes_on_the_results": {"notes": ["The rest of the states lies in shells that aren't named, such as most elements' outer s, or in no orbital, as between the atoms. At the conduction-band bottom it is so large that the named shells are a poor description. Most metals' empty p shells aren't projected on, so their neighbours' counts and shares take in part of that weight."]}, "run_times": {"this_property": ["Our DFT code, r²SCAN single point with density of states (20 atoms, 75 k-points, 847-point k-mesh for the density of states): 18 s on 16 vCPUs (AMD EPYC)."]}}